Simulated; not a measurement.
{"material": "amorphous Si₆₂Mg₃₁Ti₇ oxide", "family": "silicate, aluminate and oxynitride glasses", "design": {"Al": 0, "Mg": 31, "Sr": 0, "La": 0, "Y": 0, "Sc": 0, "Ta": 0, "Ti": 7, "nitrogen": 0}, "nominal_atomic_percent": {"Si": 23.05, "Mg": 11.52, "Ti": 2.6, "O": 62.83}, "method": "One small cell of this glass, which a learned potential quenched from the melt. r²SCAN in the DFT code relaxed the atoms without spin, in a cell whose volume the potential had set, and HSE06 was run on the result. A gap lies between a cell's highest filled and lowest empty levels at Γ, so tail and defect states count. The formation energy is from the elements' crystals and O₂ and N₂ molecules, with no correction. The quench is many orders of magnitude faster than any real melt's, and the glass has no hydrogen or pores, so a deposited film may be denser or lighter. This composition may crystallise or unmix when it is really melted.", "check_against_measurements": "None of these values has been checked against measurements.", "atoms_in_the_cell": {"Mg": 9, "O": 49, "Si": 18, "Ti": 2}, "shows_crystalline_order": false, "formation_energy_ev_per_atom": -2.918, "r2scan_gap_ev": 3.429, "hse06_gap_ev": 4.822, "relaxation": {"converged": true, "steps": 5, "energy_change_ev": -0.114, "largest_force_left_ev_per_angstrom": 0.051}, "structure_from_the_learned_potential": {"cubic_cell_side_angstrom": 10.227, "positions_angstrom": {"Mg": [[1.523, 1.165, 9.082], [8.384, 6.948, 4.778], [1.422, 3.483, 1.244], [10.18, 5.343, 3.312], [5.645, 8.398, 0.416], [2.781, 5.396, 3.143], [2.355, 4.395, 8.268], [5.411, 7.081, 2.943], [8.64, 6.566, 8.071]], "O": [[0.148, 7.238, 8.693], [9.367, 4.442, 7.575], [7.038, 0.719, 0.528], [3.213, 9.747, 7.121], [9.539, 5.394, 5.141], [3.831, 3.021, 5.617], [4.647, 6.591, 6.647], [2.283, 8.692, 4.882], [7.739, 8.429, 0.894], [5.341, 2.817, 7.801], [0.598, 9.712, 6.64], [5.756, 9.854, 4.745], [2.876, 4.927, 1.21], [7.177, 3.663, 1.772], [2.14, 1.067, 5.174], [4.47, 0.548, 9.147], [4.779, 8.222, 8.756], [0.876, 4.105, 9.554], [1.371, 6.766, 3.344], [4.319, 5.876, 4.075], [9.552, 0.196, 1.35], [4.829, 6.719, 1.052], [10.177, 1.932, 8.357], [9.813, 4.161, 1.825], [10.205, 7.568, 1.017], [5.961, 4.491, 5.782], [2.404, 7.233, 0.012], [6.483, 6.859, 4.641], [0.098, 2.882, 5.452], [5.978, 9.973, 7.236], [8.519, 3.423, 9.818], [1.817, 3.744, 3.47], [8.254, 0.034, 5.85], [5.341, 1.367, 2.696], [5.295, 8.935, 2.297], [8.21, 5.836, 0.457], [9.933, 8.66, 4.409], [7.527, 10.141, 2.927], [1.564, 1.485, 0.941], [8.776, 7.816, 6.522], [1.211, 9.478, 10.031], [6.399, 1.924, 5.685], [2.896, 2.534, 8.634], [6.68, 6.453, 8.445], [8.627, 6.673, 2.857], [1.451, 9.387, 2.506], [4.006, 5.66, 8.991], [4.941, 2.788, 0.15], [1.598, 4.524, 6.452]], "Si": [[5.353, 5.929, 5.323], [5.332, 3.05, 6.178], [5.888, 10.131, 3.175], [8.027, 10.017, 1.403], [8.708, 7.111, 1.336], [3.519, 6.099, 0.334], [0.934, 0.051, 1.263], [9.449, 9.15, 5.954], [1.195, 8.321, 3.724], [5.143, 6.644, 8.185], [6.669, 0.345, 5.891], [4.418, 2.199, 8.966], [10.199, 4.337, 6.143], [2.077, 9.897, 5.943], [4.587, 9.665, 7.964], [0.929, 7.808, 9.926], [8.457, 4.275, 0.966], [9.821, 3.397, 8.833]], "Ti": [[1.984, 2.913, 5.086], [6.17, 2.206, 1.313]]}}, "structure_relaxed_by_dft": {"cubic_cell_side_angstrom": 10.227, "positions_angstrom": {"Mg": [[1.493, 1.175, 9.097], [8.368, 6.924, 4.793], [1.407, 3.482, 1.236], [10.169, 5.309, 3.336], [5.613, 8.432, 0.427], [2.772, 5.377, 3.159], [2.357, 4.388, 8.268], [5.356, 7.148, 2.988], [8.655, 6.542, 8.056]], "O": [[0.157, 7.23, 8.683], [9.367, 4.45, 7.588], [7.059, 0.728, 0.537], [3.217, 9.731, 7.102], [9.545, 5.395, 5.165], [3.822, 3.07, 5.639], [4.628, 6.59, 6.655], [2.293, 8.67, 4.869], [7.723, 8.421, 0.896], [5.347, 2.818, 7.803], [0.599, 9.688, 6.639], [5.76, 9.885, 4.723], [2.899, 4.909, 1.223], [7.199, 3.677, 1.767], [2.134, 1.056, 5.173], [4.485, 0.53, 9.132], [4.796, 8.226, 8.757], [0.876, 4.094, 9.547], [1.356, 6.751, 3.332], [4.302, 5.887, 4.082], [9.563, 0.173, 1.342], [4.818, 6.751, 1.082], [10.169, 1.927, 8.334], [9.826, 4.191, 1.812], [10.202, 7.569, 1.024], [5.972, 4.518, 5.802], [2.396, 7.211, 0.024], [6.455, 6.898, 4.665], [0.1, 2.872, 5.454], [5.985, 9.965, 7.208], [8.534, 3.4, 9.827], [1.787, 3.756, 3.503], [8.261, 0.052, 5.83], [5.425, 1.436, 2.683], [5.269, 9.0, 2.286], [8.229, 5.844, 0.434], [9.933, 8.627, 4.423], [7.546, 10.118, 2.93], [1.553, 1.475, 0.928], [8.73, 7.83, 6.528], [1.209, 9.465, 10.021], [6.394, 1.943, 5.679], [2.89, 2.511, 8.635], [6.689, 6.448, 8.424], [8.599, 6.662, 2.859], [1.46, 9.375, 2.507], [4.028, 5.664, 9.017], [4.942, 2.773, 0.138], [1.593, 4.476, 6.464]], "Si": [[5.337, 5.941, 5.322], [5.33, 3.072, 6.18], [5.915, 10.181, 3.158], [8.046, 9.998, 1.406], [8.701, 7.104, 1.343], [3.53, 6.097, 0.355], [0.948, 0.03, 1.257], [9.441, 9.145, 5.953], [1.188, 8.301, 3.724], [5.156, 6.635, 8.182], [6.676, 0.364, 5.875], [4.416, 2.181, 8.951], [10.191, 4.32, 6.16], [2.073, 9.878, 5.926], [4.594, 9.654, 7.941], [0.917, 7.796, 9.925], [8.479, 4.287, 0.947], [9.826, 3.381, 8.825]], "Ti": [[1.963, 2.908, 5.11], [6.217, 2.236, 1.264]]}}, "run_times": ["a learned potential's quench at 7 K/ps in LAMMPS, 4 melts to a run, 4 runs (398 to 401 atoms): 3,103 to 3,426 s each on 4 vCPUs (AMD EPYC).", "a learned potential's quench of 6 small cells in LAMMPS (78 atoms): 155 s on 4 vCPUs (AMD EPYC).", "r²SCAN relaxation, 6 runs (78 atoms): 21 to 88 s each on 16 vCPUs (AMD EPYC, Intel Xeon).", "r²SCAN single point, 6 runs (78 atoms): 5 to 12 s each on 16 vCPUs (AMD EPYC, Intel Xeon).", "HSE06 single point, 6 runs (78 atoms): 14 to 20 s each on 16 vCPUs (AMD EPYC, Intel Xeon)."]}